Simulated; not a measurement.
{"material": "Fddd Sc₂S₃(001) on F-43m InAs(110)", "family": "junctions of semiconductors and insulators", "design": {"substrate": "InAs", "film": "Sc2S3", "fit": 1}, "method": "One abrupt interface between two stoichiometric slabs in vacuum, at 0 K, with the film strained to the substrate. Indices are on the axes of each space group's standard setting. Each crystal was relaxed beforehand in r²SCAN+rVV10 in VASP. The learned potential PET-MAD ranked its faces and endings, and with D3 chose the arrangement, and but for magnetic metals and some other magnets set the film's thinning and inner displacements and each slab's far face, which DFT holds as they are. r²SCAN+rVV10 in our DFT code (PAW, 480 eV, dipole correction) relaxed up to 6 Å on each side of the interface, and the same atoms of each slab alone, for up to three pairs of endings. The values are those of the pair with the highest work of separation less the cost of its two cuts, which is the potential's less what the bare slabs gain in DFT. Band edges are those of the unstrained bulk crystals in HSE06, plus any spin–orbit shift from r²SCAN in VASP, lined up by the atoms' potentials in each slab's middle, and followed to the interface along any field there.", "check_against_measurements": {"summary": "The valence offsets were compared with published measurements on 103 pairs, whatever face was measured, and the conduction offsets on 40, many of them derived from measured gaps. They were 0.91 and 0.93 eV off (root mean square). Half of the valence offsets were within 0.38 eV, but 19 missed by over 1 eV, and the worst by 3.9 eV. Sorted afterwards, those with a face that is said to be made neutral by a partly filled plane, or with a warning of a field, did no better than predicting no change, and those with a gap of over 6 eV were about 1.2 eV off. The work and the dipole are unchecked. About a fifth of the library was added after this comparison: most of its magnets, ordered alloys and semimetals, every crystal of over 24 atoms, and those with Pr, Nd or a noble gas.", "properties": {"valence offset": {"bar": "missed, with a mean error in a change of 0.92 eV, against a bar of 0.35 and 1.76 for predicting no change", "least_change_taken_as_resolved": "0.95 eV"}, "conduction offset": {"bar": "missed, with a mean error in a change of 0.70 eV, against a bar of 0.35 and 1.42 for predicting no change", "least_change_taken_as_resolved": "0.95 eV"}}}, "known_limit": "Our DFT code often warns that a k-mesh, which is shifted off Γ, lacks the crystal's symmetry. For 107 bulk crystals with that warning, the HSE06 gaps were within 0.1 eV of VASP's. Its effect on the slabs is untested.", "warnings": ["Nothing tests how far the two crystals would react in time, or whether this interface could be grown. Other faces, endings or oxygen contents can give very different values."], "caution": "Some of these results are doubtful; see the notes after them.", "substrate": {"formula": "InAs", "space_group": "F-43m", "lattice_lengths_A": [6.088, 6.088, 6.088], "face": "(110)", "cells_in_the_ending": 1, "outer_planes_before_relaxing": "InAs, InAs at 2.2 Å", "on_the_relaxed_bare_face": "each element's outermost atom lies at a depth of 0.0 Å for As and 0.7 Å for In", "hse06_gap_eV": 0.29, "r2scan_rvv10_gap_without_spin_orbit_coupling_eV": 0.12, "spin_orbit_coupling_included": true, "bare_ionisation_energy_eV": 5.13, "bare_electron_affinity_eV": 4.84}, "film": {"formula": "Sc2S3", "space_group": "Fddd", "lattice_lengths_A": [7.385, 10.382, 22.053], "face": "(001)", "cells_in_the_ending": 1, "outer_planes_before_relaxing": "ScS₂, Sc₂S₂ at 1.8 Å", "on_the_relaxed_bare_face": "each element's outermost atom lies at a depth of 0.0 Å for S and 0.3 Å for Sc", "note": "The lattice lengths are the unstrained crystal's, and the bare levels the strained film's.", "hse06_gap_eV": 1.93, "r2scan_rvv10_gap_without_spin_orbit_coupling_eV": 1.31, "spin_orbit_coupling_included": false, "bare_ionisation_energy_eV": 6.05, "bare_electron_affinity_eV": 4.12}, "fit": "2 cells of Sc₂S₃(001) on 3 of InAs(110), with [100] along [1-1-2], in 78.6 Å² and 146 atoms; the film is strained by +1.6% and +0.9% in the plane and −0.4% along its normal", "values": {"valence_offset_eV": -1.16, "conduction_offset_eV": 0.48, "work_of_separation_J_per_m2": 0.4, "shortest_distance_across_A": 2.75, "interface_dipole_eV": -0.23, "alignment": "straddling (type I), with the lower conduction edge in InAs and the higher valence edge in InAs"}, "standard_errors": {}, "definitions": {"valence_offset_eV": "The film's valence edge less the substrate's.", "conduction_offset_eV": "The film's conduction edge less the substrate's.", "work_of_separation_J_per_m2": "The energy to part the interface into two relaxed slabs, with the film still strained.", "shortest_distance_across_A": "The shortest distance between an atom of the substrate and one of the film.", "interface_dipole_eV": "How far joining raises the film's levels against the substrate's, from where a common vacuum level puts them."}, "search": ["the learned potential PET-MAD, with D3's dispersion, relaxed 32 placings, and has a work of separation of 0.55 J/m² for this one", "InAs ends, before relaxing and in one cell of its face, in InAs, InAs at 2.2 Å", "Sc₂S₃ ends, before relaxing and in one cell of its face, in ScS₂, Sc₂S₂ at 1.8 Å"], "other_endings": [], "bonding": "shortest distance across 2.75 Å (S–In, the film's atom first); contacts within 1.17 times their covalent radii and 0.7 Å of both atoms' shortest: S–In 1.3 per nm² at 2.75 Å, Sc–As 2.5 per nm² at 2.84–2.87 Å", "structure": {"cell_A": [[4.305, 6.088, 0.0], [-8.609, 6.088, 0.0], [0.0, 0.0, 57.6]], "symbols": "In As In As In As In As In As In As In As In As In As In As In As In As In As In As In As In As In As In As In As In As In As In As In As In As In As In As In As In As In As In As In As In As In As Sc S S Sc S S Sc S S Sc Sc S S Sc S S Sc S S Sc Sc S S Sc S S Sc S S Sc Sc S S Sc S S Sc S S Sc Sc S S Sc S S Sc S S Sc Sc S S Sc S S Sc S S Sc Sc S S Sc S S Sc S S Sc Sc S S Sc S S Sc S S Sc", "substrate_atoms": 66, "positions_from_the_learned_potential_A": [[-4.3, 6.52, 7.57], [-2.15, 7.81, 6.84], [-2.14, 9.12, 9.15], [-4.3, 10.64, 9.28], [-4.3, 6.11, 11.43], [-2.15, 7.64, 11.37], [-2.15, 9.13, 13.55], [-4.3, 10.65, 13.55], [-4.3, 6.09, 15.7], [-2.15, 7.61, 15.7], [-2.15, 9.13, 17.85], [-4.3, 4.57, 17.85], [-4.3, 6.09, 20.0], [-2.15, 7.61, 20.0], [-2.15, 9.13, 22.16], [-4.3, 10.65, 22.16], [-4.36, 6.13, 24.22], [-2.19, 7.6, 24.36], [-2.25, 9.03, 26.58], [-4.26, 10.77, 26.71], [-4.48, 5.91, 28.33], [-2.13, 7.16, 28.63], [0.0, 0.43, 7.57], [-6.45, 7.81, 6.84], [-6.45, 9.12, 9.15], [0.01, 4.55, 9.28], [0.0, 0.02, 11.43], [-6.45, 7.64, 11.37], [-6.46, 9.13, 13.55], [0.0, 4.57, 13.55], [-4.3, 12.18, 15.7], [-6.46, 7.61, 15.7], [2.15, 3.04, 17.85], [-4.3, 10.65, 17.85], [0.0, 0.0, 20.0], [-6.46, 7.61, 20.0], [2.15, 3.04, 22.16], [0.0, 4.57, 22.16], [-4.23, 12.11, 24.36], [-6.47, 7.66, 24.32], [-6.36, 9.19, 26.44], [0.01, 4.5, 26.46], [-0.02, 0.7, 28.45], [-6.22, 7.79, 28.66], [0.0, 6.52, 7.57], [-2.15, 1.72, 6.84], [-2.14, 3.03, 9.15], [-4.3, 4.55, 9.28], [0.0, 6.11, 11.43], [-2.15, 1.55, 11.37], [-2.15, 3.04, 13.55], [-4.3, 4.57, 13.55], [-0.0, 6.09, 15.7], [2.15, 7.61, 15.7], [-2.15, 3.04, 17.85], [-0.0, 4.57, 17.85], [0.0, 6.09, 20.0], [2.15, 7.61, 20.0], [-2.15, 3.04, 22.16], [-4.3, 4.57, 22.16], [-0.02, 6.09, 24.3], [2.19, 7.51, 24.21], [-2.21, 3.09, 26.16], [-4.43, 4.44, 26.25], [0.33, 5.93, 28.62], [-2.37, 1.86, 28.41], [-3.75, 6.26, 50.49], [-5.73, 7.68, 50.75], [-1.77, 4.84, 50.76], [-6.98, 6.26, 49.04], [-4.81, 4.74, 48.9], [-2.7, 7.78, 48.9], [-4.83, 9.3, 48.99], [-1.63, 4.83, 47.18], [-5.87, 7.69, 47.18], [-3.75, 6.26, 47.06], [-6.98, 6.26, 45.3], [-2.66, 7.69, 45.24], [-4.85, 4.82, 45.24], [-1.6, 9.3, 43.53], [-5.94, 7.72, 43.47], [-1.56, 4.79, 43.47], [-3.75, 6.25, 43.41], [-4.92, 4.72, 41.7], [-2.58, 7.79, 41.7], [-6.98, 6.26, 41.64], [-1.6, 9.3, 39.81], [-1.51, 4.75, 39.75], [-5.99, 7.77, 39.75], [-2.67, 3.21, 38.04], [-2.63, 7.84, 37.98], [-4.87, 4.68, 37.98], [-0.52, 6.26, 37.92], [-5.92, 7.87, 36.21], [-1.58, 4.65, 36.2], [-1.6, 9.3, 36.14], [-2.68, 3.22, 34.4], [-4.8, 4.69, 34.22], [-2.66, 7.88, 34.17], [-3.71, 6.22, 32.51], [-1.61, 4.7, 32.48], [-5.87, 7.77, 32.52], [-1.58, 9.38, 32.43], [-2.83, 7.96, 30.66], [-4.57, 4.64, 30.6], [-5.09, 9.22, 30.73], [2.71, 6.26, 50.49], [0.73, 7.68, 50.75], [-3.92, 10.92, 50.76], [-0.52, 6.26, 49.04], [1.65, 4.74, 48.9], [-0.54, 1.69, 48.9], [-2.67, 3.22, 48.99], [-3.78, 10.91, 47.18], [0.59, 7.69, 47.18], [2.7, 6.26, 47.06], [-0.52, 6.26, 45.3], [-0.51, 1.61, 45.24], [1.61, 4.82, 45.24], [0.55, 3.21, 43.53], [0.52, 7.72, 43.47], [-3.71, 10.88, 43.47], [2.71, 6.25, 43.41], [1.54, 4.72, 41.7], [-0.43, 1.71, 41.7], [-0.52, 6.26, 41.64], [0.55, 3.22, 39.81], [-3.66, 10.84, 39.75], [0.46, 7.77, 39.75], [-4.82, 9.3, 38.04], [-0.48, 1.75, 37.98], [1.59, 4.68, 37.98], [-6.98, 6.26, 37.92], [0.54, 7.87, 36.21], [-3.73, 10.74, 36.2], [0.56, 3.21, 36.14], [-4.81, 9.28, 34.37], [1.68, 4.65, 34.31], [-0.58, 1.76, 34.34], [2.7, 6.23, 32.61], [-3.86, 10.72, 32.38], [0.57, 7.8, 32.48], [0.52, 3.21, 32.57], [-0.48, 1.62, 30.97], [1.59, 4.75, 30.69], [-2.56, 3.07, 30.83]], "relaxed_positions_A": [[-4.3, 6.52, 7.57], [-2.15, 7.81, 6.84], [-2.14, 9.12, 9.15], [-4.3, 10.64, 9.28], [-4.3, 6.11, 11.43], [-2.15, 7.64, 11.37], [-2.15, 9.13, 13.55], [-4.3, 10.65, 13.55], [-4.3, 6.09, 15.7], [-2.15, 7.61, 15.7], [-2.15, 9.13, 17.85], [-4.3, 4.57, 17.85], [-4.3, 6.09, 20.0], [-2.15, 7.61, 20.0], [-2.15, 9.13, 22.16], [-4.3, 10.65, 22.16], [-4.31, 6.11, 24.27], [-2.16, 7.62, 24.31], [-2.14, 8.99, 26.58], [-4.2, 10.77, 26.69], [-4.3, 6.14, 28.5], [-2.03, 7.48, 28.74], [0.0, 0.43, 7.57], [-6.45, 7.81, 6.84], [-6.45, 9.12, 9.15], [0.01, 4.55, 9.28], [0.0, 0.02, 11.43], [-6.45, 7.64, 11.37], [-6.46, 9.13, 13.55], [0.0, 4.57, 13.55], [-4.3, 12.18, 15.7], [-6.46, 7.61, 15.7], [2.15, 3.04, 17.85], [-4.3, 10.65, 17.85], [0.0, 0.0, 20.0], [-6.46, 7.61, 20.0], [2.15, 3.04, 22.16], [0.0, 4.57, 22.16], [-4.23, 12.13, 24.38], [-6.43, 7.65, 24.33], [-6.29, 9.16, 26.49], [0.07, 4.42, 26.36], [-0.05, 0.71, 28.45], [-6.29, 7.86, 28.79], [0.0, 6.52, 7.57], [-2.15, 1.72, 6.84], [-2.14, 3.03, 9.15], [-4.3, 4.55, 9.28], [0.0, 6.11, 11.43], [-2.15, 1.55, 11.37], [-2.15, 3.04, 13.55], [-4.3, 4.57, 13.55], [0.0, 6.09, 15.7], [2.15, 7.61, 15.7], [-2.15, 3.04, 17.85], [0.0, 4.57, 17.85], [0.0, 6.09, 20.0], [2.15, 7.61, 20.0], [-2.15, 3.04, 22.16], [-4.3, 4.57, 22.16], [0.0, 6.09, 24.3], [2.19, 7.55, 24.25], [-2.25, 3.12, 26.25], [-4.41, 4.57, 26.39], [0.11, 6.08, 28.35], [-2.39, 1.88, 28.52], [-4.19, 6.42, 50.75], [-6.17, 7.84, 51.01], [-2.21, 5.0, 51.02], [-7.42, 6.42, 49.3], [-5.24, 4.9, 49.16], [-3.13, 7.94, 49.16], [-5.26, 9.47, 49.25], [-2.07, 4.99, 47.44], [-6.31, 7.86, 47.44], [-4.19, 6.42, 47.32], [-7.42, 6.42, 45.56], [-3.1, 7.86, 45.5], [-5.28, 4.99, 45.5], [-2.04, 9.47, 43.79], [-6.38, 7.89, 43.73], [-1.99, 4.96, 43.73], [-4.19, 6.42, 43.67], [-5.36, 4.89, 41.95], [-3.02, 7.96, 41.96], [-7.42, 6.42, 41.89], [-2.04, 9.47, 40.07], [-1.95, 4.91, 40.01], [-6.43, 7.93, 40.01], [-3.11, 3.38, 38.29], [-3.07, 8.0, 38.24], [-5.3, 4.84, 38.24], [-0.96, 6.42, 38.18], [-6.36, 8.03, 36.46], [-2.02, 4.81, 36.46], [-2.03, 9.47, 36.4], [-3.11, 3.37, 34.6], [-5.24, 4.82, 34.5], [-3.1, 8.03, 34.53], [-4.16, 6.41, 32.76], [-2.06, 4.81, 32.69], [-6.36, 7.91, 32.86], [-2.08, 9.5, 32.68], [-3.36, 8.07, 31.13], [-4.95, 4.79, 30.79], [-5.48, 9.32, 31.08], [2.27, 6.42, 50.75], [0.29, 7.84, 51.01], [-4.36, 11.09, 51.02], [-0.96, 6.42, 49.3], [1.21, 4.9, 49.16], [-0.98, 1.86, 49.16], [-3.11, 3.38, 49.25], [-4.22, 11.08, 47.44], [0.15, 7.86, 47.44], [2.27, 6.42, 47.32], [-0.96, 6.42, 45.56], [-0.94, 1.77, 45.5], [1.17, 4.99, 45.5], [0.12, 3.38, 43.79], [0.08, 7.89, 43.73], [-4.15, 11.05, 43.73], [2.27, 6.42, 43.67], [1.1, 4.89, 41.95], [-0.87, 1.87, 41.96], [-0.96, 6.42, 41.89], [0.12, 3.38, 40.07], [-4.1, 11.0, 40.01], [0.03, 7.93, 40.01], [-5.26, 9.46, 38.29], [-0.92, 1.91, 38.24], [1.15, 4.84, 38.24], [-7.42, 6.42, 38.18], [0.1, 8.03, 36.46], [-4.17, 10.9, 36.46], [0.12, 3.38, 36.4], [-5.25, 9.45, 34.63], [1.25, 4.82, 34.57], [-1.02, 1.94, 34.6], [2.28, 6.38, 32.8], [-4.28, 10.91, 32.71], [0.16, 7.96, 32.72], [0.09, 3.39, 32.78], [-0.86, 1.77, 31.19], [1.22, 4.89, 30.91], [-3.0, 3.19, 31.0]], "largest_force_eV_per_A": 0.026}, "notes_on_the_results": {"warnings": ["r²SCAN all but closes InAs's gap, so its edges are less sure."]}, "run_times": ["structure search with the learned potential PET-MAD and D3 (146 atoms): 186 s on 16 vCPUs (Intel Xeon).", "r²SCAN+rVV10 potentials and edges of a bulk crystal in our DFT code, 2 runs (2 to 20 atoms): 4 to 6 s each on 16 vCPUs (AMD EPYC).", "HSE06 band edges of a bulk crystal in our DFT code (2 atoms): 6 s on 16 vCPUs (AMD EPYC).", "HSE06 band edges of a bulk crystal in our DFT code (20 atoms): 10 s on 60 vCPUs (AMD EPYC).", "r²SCAN+rVV10 relaxation of a slab in our DFT code, 4 runs (66 to 146 atoms): 60 to 896 s each on 16 vCPUs (Intel Xeon).", "r²SCAN+rVV10 single point of a slab in our DFT code, 3 runs (66 to 146 atoms): 42 to 240 s each on 16 vCPUs (Intel Xeon)."]}